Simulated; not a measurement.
{"formula": "Mg4NiPt15", "space_group": "P4/mmm", "property": "magnetic ground state among collinear orders", "method": {"name": "r²SCAN", "program": "dft", "known_error": "On metals of V to Ni other than oxides and halides in our tests, it told rightly whether a magnet has a net moment or is an antiferromagnet in 82 of 96, made strong magnets' net moments 14% too large on average, and gave moments to 13 of 22 that have no magnetic order. Its competing phases and elements may have used any of our builds. Put on one zero, their energies agreed within 0.13 meV per atom in nine of ten, but about one magnetic run in fifty ended in another state."}, "notes": ["The moments are spins alone, and a site's is that within a sphere whose radius is about 0.4 of its atom's shortest bond.", "The values with spin–orbit coupling rest on a further run, with no atom moved and the spins started along c. All the others leave it out.", "Plain r²SCAN's moments in the antiferromagnetic metals that we tested were about right where the measured ones are large, but 1 to 2 μB too high where those are about 2 μB or less. Plain r²SCAN also gives moments, small or large, to many metals that have no magnetic order."], "caution": "Some of these results are doubtful; see the notes after them.", "values": {"magnetic_order": "antiferromagnetic", "kind_of_order_is_decided_in_this_method": true, "net_moment_μB_per_formula_unit": 0.0, "site_moments_μB": {"Ni": [0.96, -0.96]}, "with_spin_orbit": {"sizes_of_spin_moments_μB": {"Ni": 0.91}}, "without_it_on_the_same_k_points": {"sizes_of_spin_moments_μB": {"Ni": 0.93}}, "list_of_orders": [{"order": "the ground state's order (spins opposed in all of the Ni–Ni pairs at 3.91 Å and all at 19.62 Å)", "energy_meV_per_magnetic_atom": -44}, {"order": "spins opposed in all of the Ni–Ni pairs at 3.91 Å and none at 19.62 Å", "energy_meV_per_magnetic_atom": -40}, {"order": "spins opposed in half of the Ni–Ni pairs at 3.91 Å and none at 19.62 Å", "energy_meV_per_magnetic_atom": -22}, {"order": "spins opposed in half of the Ni–Ni pairs at 3.91 Å and all at 19.62 Å", "energy_meV_per_magnetic_atom": -15.1}, {"order": "parallel spins", "energy_meV_per_magnetic_atom": 0}]}, "structure": {"cell": {"a": 3.911, "c": 19.579}, "sites": [["Mg", "2g", 0, 0, 0.1982], ["Mg", "2g", 0, 0, 0.3995], ["Ni", "1a", 0, 0, 0], ["Pt", "1c", 0.5, 0.5, 0], ["Pt", "2e", 0, 0.5, 0.5], ["Pt", "2h", 0.5, 0.5, 0.1974], ["Pt", "2h", 0.5, 0.5, 0.399], ["Pt", "4i", 0, 0.5, 0.0964], ["Pt", "4i", 0, 0.5, 0.2986]], "relaxed_in": "r²SCAN", "starting_structure": "a guess, made by putting other elements into another crystal's structure, and relaxing or resizing it with learned potentials"}, "ground_state": {"method": "r²SCAN", "program": "dft", "energy_above_hull_meV_per_atom": 4}, "notes_on_the_results": {"notes": ["By their coarse meshes of k-points, the list's energies can be several meV off.", "Spins are opposed in all of the Ni–Ni pairs at 3.91 Å and in none at 5.53 Å. The spins form alternating (111) layers, 2.7 Å apart.", "This is the lowest state found from seven collinear starts. The list's distances and energies, per Ni, are from rougher runs with fewer k-points, on the structure relaxed from parallel spins. With the two compared states relaxed and with the full k-points, this state lies 44 meV per Ni below parallel spins. The list leaves out further states, from +1.1 up."]}}